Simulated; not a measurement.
{"material": "amorphous Si₆₃La₂₇Sc₁₀ oxynitride with 20% N", "family": "silicate, aluminate and oxynitride glasses", "design": {"Al": 0, "Mg": 0, "Sr": 0, "La": 27, "Y": 0, "Sc": 10, "Ta": 0, "Ti": 0, "nitrogen": 20}, "nominal_atomic_percent": {"Si": 23.77, "La": 10.19, "Sc": 3.77, "O": 49.81, "N": 12.45}, "method": "One small cell of this glass, which a learned potential quenched from the melt. r²SCAN in the DFT code relaxed the atoms without spin, in a cell whose volume the potential had set, and HSE06 was run on the result. A gap lies between a cell's highest filled and lowest empty levels at Γ, so tail and defect states count. The formation energy is from the elements' crystals and O₂ and N₂ molecules, with no correction. The quench is many orders of magnitude faster than any real melt's, and the glass has no hydrogen or pores, so a deposited film may be denser or lighter. This composition may crystallise, unmix or lose nitrogen when it is really melted.", "check_against_measurements": "None of these values has been checked against measurements.", "atoms_in_the_cell": {"La": 8, "N": 10, "O": 41, "Sc": 4, "Si": 19}, "shows_crystalline_order": false, "formation_energy_ev_per_atom": -2.841, "r2scan_gap_ev": 3.853, "hse06_gap_ev": 4.93, "relaxation": {"converged": true, "steps": 19, "energy_change_ev": -0.39, "largest_force_left_ev_per_angstrom": 0.049}, "structure_from_the_learned_potential": {"cubic_cell_side_angstrom": 10.407, "positions_angstrom": {"La": [[1.48, 5.98, 9.464], [5.508, 5.986, 8.857], [1.291, 2.563, 4.833], [3.055, 5.992, 5.189], [6.276, 10.001, 9.025], [4.03, 10.306, 5.032], [8.833, 3.832, 1.21], [8.88, 3.62, 7.907]], "N": [[8.187, 4.681, 3.804], [8.394, 9.679, 3.538], [7.31, 1.538, 0.542], [2.639, 2.203, 8.61], [0.324, 8.415, 2.781], [2.689, 4.021, 3.114], [8.672, 9.921, 9.424], [6.44, 8.198, 5.07], [2.175, 6.523, 1.726], [8.558, 2.04, 3.244]], "O": [[3.439, 4.77, 8.673], [6.007, 6.956, 2.382], [0.554, 5.343, 3.762], [0.149, 1.351, 7.47], [9.484, 5.532, 9.253], [1.681, 10.017, 8.673], [3.857, 0.131, 9.89], [9.561, 2.283, 9.957], [0.622, 4.41, 1.212], [0.106, 8.609, 5.556], [9.504, 3.188, 5.564], [8.017, 10.147, 6.261], [2.355, 0.882, 6.307], [2.934, 2.179, 1.015], [6.505, 7.649, 10.233], [4.687, 3.187, 6.882], [3.022, 1.478, 3.605], [1.54, 6.676, 6.878], [6.793, 4.778, 7.189], [5.128, 2.473, 2.438], [4.626, 6.911, 6.695], [6.812, 7.822, 7.829], [3.211, 7.853, 9.322], [5.309, 4.972, 4.963], [2.138, 9.218, 0.883], [5.061, 9.536, 7.031], [8.736, 7.054, 3.808], [2.26, 3.951, 6.45], [9.615, 6.028, 5.928], [7.113, 2.012, 8.369], [6.886, 2.865, 5.389], [0.233, 7.645, 0.204], [6.198, 0.382, 4.365], [7.017, 4.136, 10.036], [4.978, 2.465, 9.814], [9.823, 7.942, 7.856], [0.374, 0.327, 3.973], [9.667, 0.442, 1.45], [8.264, 7.985, 1.441], [6.044, 9.592, 1.538], [2.442, 8.716, 4.424]], "Sc": [[6.631, 6.297, 4.092], [9.501, 9.996, 7.528], [8.845, 7.613, 9.65], [6.477, 1.036, 2.424]], "Si": [[8.861, 0.871, 0.045], [1.29, 7.919, 1.446], [6.553, 8.081, 1.388], [9.449, 5.658, 4.329], [1.709, 1.013, 7.789], [9.382, 0.598, 3.047], [1.606, 5.074, 2.335], [0.915, 9.135, 4.203], [8.249, 3.119, 4.513], [3.514, 2.625, 2.528], [9.058, 8.295, 2.823], [2.72, 9.303, 9.768], [5.912, 3.959, 6.105], [6.594, 2.576, 9.8], [3.545, 1.77, 10.003], [7.292, 9.68, 4.89], [5.76, 8.088, 6.621], [0.096, 7.276, 6.562], [3.265, 3.511, 7.657]]}}, "structure_relaxed_by_dft": {"cubic_cell_side_angstrom": 10.407, "positions_angstrom": {"La": [[1.283, 5.528, 9.743], [5.456, 6.08, 8.85], [1.226, 2.493, 4.936], [2.984, 6.026, 5.3], [6.173, 9.867, 9.068], [4.045, 10.363, 4.981], [8.669, 3.782, 1.315], [8.706, 3.65, 7.922]], "N": [[8.197, 4.629, 3.908], [8.415, 9.604, 3.452], [7.258, 1.585, 0.531], [2.625, 2.266, 8.662], [0.394, 8.37, 2.696], [2.641, 4.027, 3.27], [8.632, 9.966, 9.405], [6.439, 8.141, 4.995], [2.125, 6.383, 1.65], [8.503, 1.992, 3.288]], "O": [[3.372, 4.862, 8.631], [6.141, 6.817, 2.245], [0.57, 5.425, 3.871], [0.256, 1.179, 7.512], [9.442, 5.567, 9.285], [2.016, 9.982, 8.729], [3.96, 0.399, 10.168], [9.499, 2.34, 9.899], [0.481, 4.342, 1.423], [0.126, 8.528, 5.457], [9.398, 3.038, 5.676], [8.01, 10.163, 6.128], [2.475, 0.946, 6.361], [2.806, 2.461, 1.046], [6.787, 7.526, 10.154], [4.552, 3.263, 6.799], [2.887, 1.452, 3.571], [1.498, 6.716, 6.971], [6.689, 4.8, 7.147], [5.023, 2.393, 2.464], [4.575, 6.974, 6.659], [6.754, 7.826, 7.774], [4.102, 8.299, 9.43], [5.276, 4.997, 4.892], [2.336, 9.084, 0.885], [5.12, 9.595, 6.905], [8.74, 6.995, 3.748], [2.091, 3.967, 6.523], [9.571, 6.043, 5.975], [6.956, 2.037, 8.347], [6.766, 2.839, 5.37], [0.394, 7.619, 0.055], [6.204, 0.302, 4.222], [7.069, 4.156, 9.97], [4.914, 2.78, 9.914], [9.723, 8.029, 7.78], [0.366, 0.282, 3.939], [9.645, 0.517, 1.417], [8.415, 7.898, 1.386], [6.145, 9.466, 1.418], [2.479, 8.722, 4.386]], "Sc": [[6.626, 6.265, 4.038], [9.385, 10.034, 7.497], [8.947, 7.638, 9.633], [6.375, 0.963, 2.314]], "Si": [[8.821, 0.922, 0.005], [1.369, 7.854, 1.364], [6.711, 7.972, 1.296], [9.44, 5.65, 4.391], [1.823, 0.953, 7.851], [9.359, 0.572, 3.023], [1.539, 5.036, 2.471], [0.946, 9.099, 4.143], [8.19, 3.045, 4.582], [3.417, 2.654, 2.595], [9.135, 8.237, 2.788], [3.067, 9.42, 9.884], [5.823, 3.979, 6.054], [6.522, 2.622, 9.785], [3.528, 1.988, 10.099], [7.292, 9.625, 4.788], [5.742, 8.113, 6.545], [0.074, 7.293, 6.575], [3.186, 3.575, 7.659]]}}, "run_times": ["a learned potential's quench at 7 K/ps in LAMMPS, 4 melts to a run, 4 runs (400 to 403 atoms): 2,684 to 2,758 s each on 4 vCPUs (Intel Xeon).", "a learned potential's quench of 6 small cells in LAMMPS (82 atoms): 300 s on 4 vCPUs (AMD EPYC).", "r²SCAN relaxation, 6 runs (77 to 82 atoms): 40 to 132 s each on 16 vCPUs (AMD EPYC, Intel Xeon).", "r²SCAN single point, 6 runs (77 to 82 atoms): 7 to 20 s each on 16 vCPUs (AMD EPYC, Intel Xeon).", "HSE06 single point, 6 runs (77 to 82 atoms): 17 to 31 s each on 16 vCPUs (AMD EPYC, Intel Xeon)."]}